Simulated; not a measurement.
{"reaction": "ZrH2Cl2 + SiH4 → ZrH3Cl + SiH3Cl", "what": "Exchange of ligands in the gas: Cl on Zr changes places with H on the Si of SiH4.", "about": "One reaction of two uncharged molecules in the gas. The first is a precursor for atomic layer or chemical vapour deposition, a fragment of one or the product of its earlier exchanges, and the other a co-reactant, etchant, by-product or radical that it may meet. Such reactions run where doses overlap, and are only analogues of those on a surface. The reaction was listed by rule, so the same pair may react faster in another way, and its molecules may never have been made. Each is taken as a monomer, though some, such as BH3 and many of Al's, dimerise. Formulas show which atoms are joined, and no multiple bonds.", "method": {"program": "PySCF 2.15.1, in Gaussian basis sets with density fitting. Elements beyond Kr have scalar-relativistic core potentials, and lighter ones no relativity.", "search": "The learned potential OrbMol-v2 searched each molecule's shapes, conformers and spins. It sought the path from random guesses with the bonds half made, and by drawing the free molecules together, and followed each saddle down on both sides. Isomers of one complex are taken to interconvert freely.", "structures": "The lowest few forms of each molecule and the lowest path's saddles were relaxed in ωB97X-D3(BJ), in def2-TZVP with def2-SVP on C and H. So were that path's intermediates, and the reactants' complex and the deepest one where the potential binds them by over 34 kJ/mol, in one whole spin. That functional also gave the harmonic vibrations (by finite differences), the dipoles, the Mayer bond orders and the Hirshfeld charges, whose free atoms are spherical, spin-restricted Hartree–Fock ones.", "energies": "Single points on those structures in def2-TZVPD, with no counterpoise correction. ωB97M-V is the main method, and each molecule has the spin that is lowest in it. Open shells are unrestricted, and so is a singlet saddle, pair's complex or molecule with a partly filled d shell, where ωB97X-D3(BJ) finds that lower. Those states were tested for stability only in that functional, from which the others start. The d⁰ molecules of Cr, Ru and Os were tested too, unless a doubt says otherwise, but are taken as open shells only where all four functionals prefer that by 8 kJ/mol or more, since exact exchange favours it. Other singlet molecules are restricted and untested. r²SCAN has no exact exchange, and usually puts barriers too low. Spin–orbit coupling is left out, but for the levels of free O, OH and halogen atoms, which are from separate first-order PBE0 runs in our DFT code.", "CCSD(T)": "On restricted Hartree–Fock orbitals with a frozen core, in def2-TZVPP, plus MP2's change on going to def2-QZVPP. It isn't extrapolated to a complete basis. Transition metals' outer s and p shells, and the d shells of Ga to Br and In to I, are correlated in these valence bases with no counterpoise correction, which overbinds their saddles and complexes (by up to 26 kJ/mol, or 39%, in a few tests in MP2).", "thermal_terms": "Ideal gases at 1 bar, of rigid rotors with unscaled harmonic vibrations, each in one conformer. The entropy of modes under about 100 cm⁻¹ is damped by Grimme's formula. All the methods share these terms.", "rates": "Transition-state theory from the free reactants over each saddle, with Eckart's tunnelling. That is in series with their meeting, as hard spheres 5 Å across, and with the products' parting, by detailed balance with such a meeting (or for a single product, with its falling apart at kT/h). They're forward rates, in the limit of high pressure, with any complex in a steady state. An error of 10 kJ/mol changes one eightfold at 300 °C. The shared entropies' error can be tenfold too, and isn't in the spread."}, "known_errors": ["Against measurements on small molecules, ωB97M-V missed three of our five marks. Its reaction enthalpies are off by 7 kJ/mol on average (8%) in 27 cases with no transition metal, which passed, and by 20 (24%) in 14 with one, which missed. Its 16 rates of abstraction are off threefold on average, which passed. Its 12 other rates are off twentyfold, and their changes between like cases by 106%, which missed. The worst are its only two of transition metals: Ti(NMe2)4 with NH3 is ten million times too slow, for no known reason, and Fe(CO)4 with H2, which changes spin, 20,000 times too fast. Its 20 activation energies are off by 7 kJ/mol (42%), which missed. In that order CCSD(T), which lacks that Ti case, is off by 6%, 16%, elevenfold, eightfold and 21%. Four more cases have no calculated rate. Nearly all the rates are of silanes and germanes, and none is of Mo, W, Ru, Rh or Ir, nor of an exchange between centres, a silylation, an addition to an oxo or a transfer of O.", "In 47 random cases with a rate, most of them small, a separate search from other random starts gave one over ten times higher in 1 (2%), by 300,000 times, and over ten times lower in 2.", "DFT refines only the potential's lowest saddle for a stage, unless that fails. "], "molecules": {"ZrH2Cl2": {"spin": "singlet", "reacting_bonds": ["Zr–Cl 2.32 Å, order 1.11"], "charges_e": ["Zr +0.67"], "dipole_D": 0.38, "symmetry_number": 2}, "SiH4": {"spin": "singlet", "reacting_bonds": ["Si–H 1.48 Å, order 0.96"], "charges_e": ["Si +0.29"], "dipole_D": 0.0, "symmetry_number": 12}, "ZrH3Cl": {"spin": "singlet", "reacting_bonds": ["Zr–H 1.84 Å, order 0.96"], "charges_e": ["Zr +0.70"], "dipole_D": 0.73, "symmetry_number": 3}, "SiH3Cl": {"spin": "singlet", "reacting_bonds": ["Si–Cl 2.05 Å, order 1.13"], "charges_e": ["Si +0.34"], "dipole_D": 1.34, "symmetry_number": 3}}, "reaction_enthalpy_at_298_K_kJ_mol": {"ωB97M-V": 129.4, "PW6B95-D3(BJ)": 134.4, "PBE0-D3(BJ)": 133.3, "r²SCAN-D4": 138.4, "CCSD(T)": 138.7, "range": "9.3 kJ/mol, 7% of their mean size", "signs": "agree"}, "of_which_zero_point_kJ_mol": -2.3, "reaction_entropy_at_298_K_J_mol_K": 8.8, "ωB97M-V_reaction_free_energy_at_1_bar_kJ_mol": {"100 °C": 125.9, "200 °C": 124.7, "300 °C": 123.4, "400 °C": 122.1}, "paths": [{"whole_spin": "singlet", "tries": 192, "path": "The lowest found. A lower one may exist.", "stages": [{"saddle_between": "the reactants' complex and the products' complex, by descents in DFT", "imaginary_mode_cm-1": "242i", "enthalpy_over_the_free_reactants_at_298_K_kJ_mol": {"ωB97M-V": 100.3, "PW6B95-D3(BJ)": 88.8, "PBE0-D3(BJ)": 86.6, "r²SCAN-D4": 92.8, "CCSD(T)": 100.6, "range": "14.0 kJ/mol, 15% of their mean size", "signs": "agree"}, "of_which_zero_point_kJ_mol": 10.5, "entropy_at_298_K_J_mol_K": -150.5, "parting": ["Zr–Cl 2.57 Å, order 0.51", "Si–H 1.65 Å, order 0.52"], "forming": ["Zr–H 1.96 Å, order 0.40", "Si–Cl 2.30 Å, order 0.71"], "other_bonds_between_the_two": ["Zr–Si 2.78 Å, order 0.35", "Zr–H 2.26 Å, order 0.18"], "charge_on_the_first_reactants_atoms_e": -0.06, "structure_Å": "Zr 0.00 0.00 0.00; Cl -2.03 0.52 1.49; Cl 2.26 0.20 -0.55; H -0.11 -1.66 0.79; H -0.81 -0.07 -1.64; Si -1.10 2.47 0.67; H 0.23 1.59 1.12; H -2.49 2.98 0.58; H -0.32 3.66 1.12; H -0.85 1.95 -0.75"}], "lowest_complexes_found": [{"what": "the reactants' complex", "enthalpy_over_the_free_reactants_at_298_K_kJ_mol": {"ωB97M-V": -37.1, "PW6B95-D3(BJ)": -45.6, "PBE0-D3(BJ)": -46.1, "r²SCAN-D4": -41.6, "range": "9.0 kJ/mol, 21% of their mean size", "signs": "agree"}, "entropy_at_298_K_J_mol_K": -143.6, "parting": ["Zr–Cl 2.33 Å, order 1.09", "Si–H 1.50 Å, order 0.77"], "forming": ["Zr–H 2.24 Å, order 0.16", "Si–Cl 4.50 Å, order 0.00"], "other_bonds_between_the_two": ["Zr–Si 2.82 Å, order 0.43", "Zr–H 2.24 Å, order 0.16"], "charge_on_the_first_reactants_atoms_e": -0.19}]}], "rates": {"°C": [100, 200, 300, 400], "log10_rate_constant_cm3_per_molecule_and_s": {"ωB97M-V": [-28.4, -25.2, -23.2, -21.7], "PW6B95-D3(BJ)": [-27.8, -24.2, -22.2, -20.9], "PBE0-D3(BJ)": [-27.7, -24.0, -22.0, -20.7], "r²SCAN-D4": [-28.4, -24.6, -22.6, -21.2], "CCSD(T)": [-28.7, -25.3, -23.2, -21.8], "range": [1.0, 1.3, 1.2, 1.1]}, "ωB97M-V_log10_chance_per_collision": [-19.0, -15.9, -13.9, -12.5], "ωB97M-V_limited_at_300_°C_by": "a saddle", "ωB97M-V_tunnelling_factor_at_the_highest_saddle": [1.0, 1.0, 1.0, 1.0]}, "run_times": ["search over shapes, conformers and spins, with the learned potential OrbMol-v2, 4 runs (5 atoms): 10 to 18 s each on 4 vCPUs (AMD EPYC, Intel Xeon).", "ωB97X-D3(BJ) relaxations and vibrations, and single points in four functionals, in PySCF, 4 runs (5 atoms): 24 to 141 s each on 4 vCPUs (AMD EPYC, Intel Xeon).", "search for a reaction's path, with the learned potential OrbMol-v2, 2 runs (10 atoms): 161 to 297 s each on 16 vCPUs (Intel Xeon).", "ωB97X-D3(BJ) saddle search and vibrations, and single points in four functionals, in PySCF (10 atoms): 628 s on 8 vCPUs (AMD EPYC).", "ωB97X-D3(BJ) relaxation of a complex, its vibrations, and single points in four functionals, in PySCF (10 atoms): 280 s on 8 vCPUs (AMD EPYC).", "CCSD(T) in a triple-zeta basis, and MP2 in that and a quadruple-zeta one, in PySCF (10 atoms): 700 s on 8 vCPUs (AMD EPYC).", "CCSD(T) in a triple-zeta basis, and MP2 in that and a quadruple-zeta one, in PySCF, 4 runs (5 atoms): 24 to 176 s each on 4 vCPUs (AMD EPYC, Intel Xeon)."]}